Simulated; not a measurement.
{"series": "A film of polar (Pca2₁) ZrO₂ (001), 8 cation planes thick, at the polar bulk's lattice, between Ti-ended TiN(111) electrodes, polarised upwards, with one O moved from the film's outermost layer into the electrode", "what_changes": "the defect's depth, from the bottom", "about": "These values are gathered from the members' own records, and the series may have further members that aren't given here. A pair of members is compared in the methods that have both. The methods disagree on it if two put it in opposite orders, each by more than any stated margin, and it's otherwise too close to tell if one is within that margin. Signs are counted likewise. A percentage is null where the mean size is within the margin. Agreement between methods doesn't show that they're right.", "quantities": [{"quantity": "the energy to make the defect, in eV", "methods_and_checks": ["Each is a shorted, periodic stack at 0 K, relaxed in r²SCAN+rVV10 in VASP from one domain, with interfaces that the learned potential PET-MAD proposed. The other methods are single points on that structure. The electrodes are strained onto the film, by amounts and in cells that can differ between members. An alloy is one ordered arrangement. A stack with an electrode of pure Fe, Co or Ni has collinear spin, and any other has no spin, even if it's magnetic. A defect can trade electrons with the electrodes, and a charged one is then a sheet of charge, which can cost more than a dilute one would. Against measurements of which electrode takes more oxygen from Hf₀.₅Zr₀.₅O₂, three of four pairs are in the right order, which just misses our mark. TiN rightly comes before RuO₂, Mo and Pt, but W wrongly comes after Pt, by 0.3 eV (9%). Faces of nearly the same energy can have very different barriers, and the search can miss a lower one. Between HfO₂, Hf₀.₅Zr₀.₅O₂ and ZrO₂ on one electrode, beyond the usual shift between those films, 30% of the barriers differed by over 0.25 eV (14% of their mean), and the worst by 2.5 eV, which can reverse the change on switching. So such a difference may come from the face that was found, and not from the film or electrode."], "members": [{"member": "at the bottom face", "note": "There is one in 80 Å², and the emptied site is 1.0 Å above the bottom cation plane, the atom is -3.9 Å above the bottom cation plane and it has taken the site of one of the electrode's N, so the energy is that of an exchange, and not of an interstitial. It has doubts on spin, carriers that may spill into the film in r²SCAN+rVV10, a barrier that electrons in the film probably pin and large moves of the atoms near its defect.", "r²SCAN+rVV10": 0.4, "PBEsol": 0.28, "LDA": 0.19, "RPBE": 0.36}, {"member": "at the top face", "note": "There is one in 80 Å², and the emptied site is 16.4 Å above the bottom cation plane, the atom is 21.3 Å above the bottom cation plane and it has taken the site of one of the electrode's N, so the energy is that of an exchange, and not of an interstitial. It has doubts on carriers that may spill into the film in r²SCAN+rVV10, a barrier that electrons in the film probably pin and large moves of the atoms near its defect.", "r²SCAN+rVV10": -0.55, "PBEsol": -0.63, "LDA": -0.67, "RPBE": -0.64}], "agreement": {"margin": 0.05, "all methods": {"on_each_member's_sign": {"agree": 2, "disagree": 0}, "on_each_pair's_order": {"agree": 1, "disagree": 0}}, "PBEsol against r²SCAN+rVV10": {"on_each_member's_sign": {"agree": 2, "disagree": 0}, "on_each_pair's_order": {"agree": 1, "disagree": 0}, "mean_difference": -0.1, "mean_absolute_difference_as_percent_of_the_mean_size": 21.1, "mean_absolute_difference_in_changes_between_members_as_percent_of_their_mean_size": 4.2}, "LDA against r²SCAN+rVV10": {"on_each_member's_sign": {"agree": 2, "disagree": 0}, "on_each_pair's_order": {"agree": 1, "disagree": 0}, "mean_difference": -0.165, "mean_absolute_difference_as_percent_of_the_mean_size": 34.7, "mean_absolute_difference_in_changes_between_members_as_percent_of_their_mean_size": 9.5}, "RPBE against r²SCAN+rVV10": {"on_each_member's_sign": {"agree": 2, "disagree": 0}, "on_each_pair's_order": {"agree": 1, "disagree": 0}, "mean_difference": -0.065, "mean_absolute_difference_as_percent_of_the_mean_size": 13.7, "mean_absolute_difference_in_changes_between_members_as_percent_of_their_mean_size": 5.3}}}]}